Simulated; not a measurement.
{"material": "Pnma NiGe(001) on F-43m CdS(110)", "family": "metals on semiconductors and insulators", "design": {"substrate": "CdS F-43m", "film": "NiGe", "fit": 1}, "method": "One abrupt interface between two stoichiometric slabs in vacuum, at 0 K, with the film strained to the substrate. Indices are on the axes of each space group's standard setting. Each crystal was relaxed beforehand in r²SCAN+rVV10 in VASP. The learned potential PET-MAD ranked its faces and endings, and with D3 chose the arrangement, and but for magnetic metals and some other magnets set the film's thinning and inner displacements and each slab's far face, which DFT holds as they are. r²SCAN+rVV10 in our DFT code (PAW, 480 eV, dipole correction) relaxed up to 6 Å on each side of the interface, and the same atoms of each slab alone, for up to three pairs of endings. The values are those of the pair with the highest work of separation less the cost of its two cuts, which is the potential's less what the bare slabs gain in DFT. Band edges are those of the unstrained bulk crystals in HSE06, plus any spin–orbit shift from r²SCAN in VASP, lined up by the atoms' potentials in each slab's middle, and followed to the interface along any field there.", "check_against_measurements": {"summary": "The barriers were compared with published measurements on 249 pairs, whatever face was measured and with a pair's two barriers related by its measured gap, and were 0.45 eV off for electrons and 0.53 for holes (root mean square), with the largest misses on wide gaps. Their differences between two substrates under one metal beat predicting none, though for electrons only narrowly without the gaps of over 5 eV, but those between two metals on one substrate didn't: they were 0.44 eV off against 0.38, though 70% of those measured at 0.2 eV or more had the right sign. The works were compared with those of 62 pairs, mostly from liquid drops on ceramics or glass and then raised by 28% (the median by which the solid metals' calculated surface energies exceed their liquids' measured surface tensions), and were 0.76 J/m² too high on average, most of all on nitrides, SiC and diamond, and their differences were worse than predicting none (1.04 against 0.54 J/m²). The dipole is unchecked. Where two metals' barriers were calculated to differ by 0.65 eV or more, the measured difference was typically a third of that, so a ranking of metals is the calculation's, and may not hold in real contacts. The 25 electron barriers that were calculated at 0.6 eV or less, with 1.5 eV or more for holes, were 0.5 eV too low on average. About a fifth of the library was added after this comparison: most of its magnets, ordered alloys and semimetals, every crystal of over 24 atoms, and those with Pr, Nd or a noble gas. Eleven electron barriers with those metals, seven of them Cr's, were then 0.77 eV off, or 0.43 without Cr on BN, which was 2.2 eV too low. Three more were stopped unfinished.", "properties": {"electron barrier": {"bar": "missed, with an error in a change of substrate of 0.63 eV, against a bar of 0.40 and 1.31 for predicting no change", "least_change_taken_as_resolved": "0.65 eV"}, "hole barrier": {"bar": "missed, with an error in a change of substrate of 0.80 eV, against a bar of 0.40 and 1.71 for predicting no change", "least_change_taken_as_resolved": "0.8 eV"}}, "failed": {"a barrier's change between two metals on one substrate": "an error of 0.44 eV, against a bar of 0.40 and 0.38 for predicting no change", "work of separation": "an error in a change of 1.04 J/m², against a bar of 0.45 and 0.54 for predicting no change"}}, "known_limit": "Against measurements of liquid metals on crystals with a gap, this method's works of separation did worse than predicting no change. They are those of ideal, clean faces, and can be many times the measured ones, above all on diamond, SiC and nitrides. Our DFT code often warns that a k-mesh, which is shifted off Γ, lacks the crystal's symmetry. For 107 bulk crystals with that warning, the HSE06 gaps were within 0.1 eV of VASP's. Its effect on the slabs is untested.", "warnings": ["Nothing tests how far the two crystals would react in time, or whether this interface could be grown. Other faces, endings or oxygen contents can give very different values."], "substrate": {"formula": "CdS", "space_group": "F-43m", "lattice_lengths_A": [5.862, 5.862, 5.862], "face": "(110)", "cells_in_the_ending": 1, "outer_planes_before_relaxing": "CdS, CdS at 2.1 Å", "on_the_relaxed_bare_face": "each element's outermost atom lies at a depth of 0.0 Å for S and 0.7 Å for Cd", "hse06_gap_eV": 2.11, "r2scan_rvv10_gap_without_spin_orbit_coupling_eV": 1.5, "spin_orbit_coupling_included": true, "bare_ionisation_energy_eV": 6.69, "bare_electron_affinity_eV": 4.58}, "film": {"formula": "NiGe", "space_group": "Pnma", "lattice_lengths_A": [5.315, 3.426, 5.777], "face": "(001)", "cells_in_the_ending": 1, "outer_planes_before_relaxing": "Ge, Ni at 0.6 Å, Ni at 1.3 Å, Ge at 1.9 Å", "on_the_relaxed_bare_face": "each element's outermost atom lies at a depth of 0.0 Å for Ge and 0.6 Å for Ni", "note": "The lattice lengths are the unstrained crystal's, and the bare levels the strained film's.", "bare_work_function_eV": 4.53}, "fit": "4 cells of NiGe(001) on 3 of CdS(110), with [010] along [1-1-2], in 72.9 Å² and 130 atoms; the film is strained by +4.8% and −4.5% in the plane and +0.4% along its normal", "values": {"electron_barrier_eV": 0.37, "hole_barrier_eV": 1.74, "work_of_separation_J_per_m2": 0.96, "shortest_distance_across_A": 2.29, "interface_dipole_eV": -0.43}, "standard_errors": {}, "definitions": {"electron_barrier_eV": "The substrate's conduction edge less the Fermi level.", "hole_barrier_eV": "The Fermi level less the substrate's valence edge.", "work_of_separation_J_per_m2": "The energy to part the interface into two relaxed slabs, with the film still strained.", "shortest_distance_across_A": "The shortest distance between an atom of the substrate and one of the film.", "interface_dipole_eV": "How far joining raises the film's levels against the substrate's, from where a common vacuum level puts them."}, "search": ["the learned potential PET-MAD, with D3's dispersion, relaxed 32 placings, and has a work of separation of 1.00 J/m² for this one", "CdS ends, before relaxing and in one cell of its face, in CdS, CdS at 2.1 Å", "NiGe ends, before relaxing and in one cell of its face, in Ge, Ni at 0.6 Å, Ni at 1.3 Å, Ge at 1.9 Å"], "other_endings": [], "bonding": "shortest distance across 2.29 Å (Ge–S, the film's atom first); contacts within 1.17 times their covalent radii and 0.7 Å of both atoms' shortest: Ge–S 2.7 per nm² at 2.29–2.35 Å, Ni–S 1.4 per nm² at 2.37 Å, Ni–Cd 5.5 per nm² at 2.66–2.93 Å, Ge–Cd 2.7 per nm² at 2.67–2.70 Å", "structure": {"cell_A": [[4.145, 5.862, 0.0], [-8.29, 5.862, 0.0], [0.0, 0.0, 46.08]], "symbols": "Cd S Cd S Cd S Cd S Cd S Cd S Cd S Cd S Cd S Cd S Cd S Cd S Cd S Cd S Cd S Cd S Cd S Cd S Cd S Cd S Cd S Cd S Cd S Cd S Cd S Cd S Cd S Cd S Cd S Cd S Cd S Cd S Cd S Ge Ni Ni Ge Ge Ni Ni Ge Ge Ni Ni Ge Ge Ni Ni Ge Ge Ni Ni Ge Ge Ni Ni Ge Ge Ni Ni Ge Ge Ni Ni Ge Ge Ni Ni Ge Ge Ni Ni Ge Ge Ni Ni Ge Ge Ni Ni Ge Ge Ni Ni Ge Ge Ni Ni Ge Ge Ni Ni Ge Ge Ni Ni Ge", "substrate_atoms": 66, "positions_from_the_learned_potential_A": [[-4.14, 6.3, 7.23], [-2.06, 7.45, 6.58], [-2.07, 8.83, 8.68], [-4.14, 10.28, 8.85], [-4.14, 5.91, 10.92], [-2.07, 7.37, 10.82], [-2.07, 8.79, 12.93], [-4.15, 10.26, 12.93], [-4.15, 5.86, 15.0], [-2.07, 7.33, 15.0], [-2.07, 8.79, 17.07], [-4.15, 10.26, 17.07], [-4.15, 5.86, 19.14], [-2.07, 7.33, 19.14], [-2.07, 8.79, 21.22], [-4.15, 10.26, 21.22], [-4.13, 5.86, 23.3], [-2.1, 7.4, 23.38], [-2.06, 8.8, 25.53], [-4.13, 10.26, 25.36], [-4.02, 5.48, 27.8], [-2.12, 7.38, 27.66], [0.01, 0.44, 7.23], [-6.21, 7.45, 6.58], [2.08, 2.96, 8.68], [0.01, 4.42, 8.85], [0.0, 0.05, 10.92], [-6.21, 7.37, 10.82], [2.07, 2.93, 12.93], [0.0, 4.4, 12.93], [0.0, 0.0, 15.0], [-6.22, 7.33, 15.0], [2.07, 2.93, 17.07], [0.0, 4.4, 17.07], [0.0, 0.0, 19.14], [-6.22, 7.33, 19.14], [2.07, 2.93, 21.22], [0.0, 4.4, 21.22], [-4.14, 11.71, 23.27], [-6.21, 7.29, 23.25], [-6.17, 8.81, 25.26], [-0.02, 4.29, 25.13], [3.9, 5.69, 27.51], [-6.3, 7.26, 27.26], [0.01, 6.3, 7.23], [-2.06, 1.59, 6.58], [-2.07, 2.96, 8.68], [-4.14, 4.42, 8.85], [0.0, 5.91, 10.92], [-2.07, 1.51, 10.82], [-2.07, 2.93, 12.93], [-4.15, 4.4, 12.93], [0.0, 5.86, 15.0], [-2.07, 1.47, 15.0], [-2.07, 2.93, 17.07], [-4.15, 4.4, 17.07], [0.0, 5.86, 19.14], [-2.07, 1.47, 19.14], [-2.07, 2.93, 21.22], [-4.15, 4.4, 21.22], [-0.07, 5.93, 23.19], [2.06, 7.29, 23.24], [-2.18, 3.01, 25.18], [-4.18, 4.47, 25.46], [-0.19, 5.83, 27.04], [1.93, 7.22, 27.13], [-2.43, 8.0, 39.5], [-0.24, 8.64, 38.95], [-2.27, 10.08, 38.47], [-4.5, 9.46, 37.95], [-0.98, 9.17, 36.75], [-3.22, 8.55, 36.19], [-5.28, 10.01, 35.62], [-3.02, 10.61, 34.98], [-2.43, 7.98, 33.92], [-0.2, 8.58, 33.27], [-2.23, 10.05, 32.77], [-4.45, 9.43, 32.1], [-1.03, 9.18, 30.97], [-3.26, 8.42, 30.36], [-5.11, 10.11, 29.87], [-2.84, 10.49, 29.43], [1.72, 5.06, 39.5], [3.91, 5.71, 38.95], [1.88, 7.15, 38.47], [-0.35, 6.53, 37.95], [3.17, 6.24, 36.75], [0.92, 5.62, 36.19], [-1.13, 7.08, 35.62], [1.13, 7.68, 34.98], [1.73, 5.04, 33.91], [3.99, 5.66, 33.24], [1.9, 7.13, 32.77], [-0.34, 6.53, 32.02], [3.06, 6.25, 30.97], [0.88, 5.56, 30.3], [-1.06, 7.16, 29.74], [1.24, 7.71, 29.3], [-4.5, 5.06, 39.5], [-2.31, 5.71, 38.95], [-4.34, 7.15, 38.47], [-6.57, 6.53, 37.95], [-3.05, 6.24, 36.75], [-5.3, 5.62, 36.19], [-7.35, 7.08, 35.62], [-5.09, 7.68, 34.98], [-4.47, 5.06, 33.91], [-2.21, 5.68, 33.27], [-4.28, 7.11, 32.7], [-6.51, 6.48, 32.08], [-2.91, 6.17, 30.98], [-5.13, 5.74, 30.3], [-7.41, 6.93, 29.91], [-5.34, 7.88, 29.26], [-0.36, 2.13, 39.5], [1.84, 2.78, 38.95], [-0.2, 4.22, 38.47], [-2.42, 3.6, 37.95], [1.1, 3.31, 36.75], [-1.15, 2.69, 36.19], [-3.2, 4.15, 35.62], [-0.95, 4.75, 34.98], [-0.33, 2.13, 33.9], [1.92, 2.72, 33.21], [-0.13, 4.19, 32.69], [-2.42, 3.59, 32.19], [1.16, 3.29, 30.87], [-1.09, 2.7, 30.56], [-3.21, 4.06, 29.95], [-1.06, 4.66, 29.29]], "relaxed_positions_A": [[-4.14, 6.3, 7.23], [-2.06, 7.45, 6.58], [-2.07, 8.83, 8.68], [-4.14, 10.28, 8.85], [-4.14, 5.91, 10.92], [-2.07, 7.37, 10.82], [-2.07, 8.79, 12.93], [-4.15, 10.26, 12.93], [-4.15, 5.86, 15.0], [-2.07, 7.33, 15.0], [-2.07, 8.79, 17.07], [-4.15, 10.26, 17.07], [-4.15, 5.86, 19.14], [-2.07, 7.33, 19.14], [-2.07, 8.79, 21.22], [-4.15, 10.26, 21.22], [-4.1, 5.85, 23.31], [-2.09, 7.41, 23.38], [-2.02, 8.8, 25.57], [-4.09, 10.29, 25.38], [-3.93, 5.45, 27.83], [-2.02, 7.35, 27.64], [0.01, 0.44, 7.23], [-6.21, 7.45, 6.58], [2.08, 2.96, 8.68], [0.01, 4.42, 8.85], [0.0, 0.05, 10.92], [-6.21, 7.37, 10.82], [2.07, 2.93, 12.93], [0.0, 4.4, 12.93], [0.0, 0.0, 15.0], [-6.22, 7.33, 15.0], [2.07, 2.93, 17.07], [0.0, 4.4, 17.07], [0.0, 0.0, 19.14], [-6.22, 7.33, 19.14], [2.07, 2.93, 21.22], [0.0, 4.4, 21.22], [-4.12, 11.72, 23.29], [-6.18, 7.29, 23.23], [-6.1, 8.81, 25.26], [0.02, 4.22, 25.05], [3.97, 5.76, 27.55], [-6.15, 7.2, 27.19], [0.01, 6.3, 7.23], [-2.06, 1.59, 6.58], [-2.07, 2.96, 8.68], [-4.14, 4.42, 8.85], [0.0, 5.91, 10.92], [-2.07, 1.51, 10.82], [-2.07, 2.93, 12.93], [-4.15, 4.4, 12.93], [0.0, 5.86, 15.0], [-2.07, 1.47, 15.0], [-2.07, 2.93, 17.07], [-4.15, 4.4, 17.07], [0.0, 5.86, 19.14], [-2.07, 1.47, 19.14], [-2.07, 2.93, 21.22], [-4.15, 4.4, 21.22], [-0.06, 5.95, 23.19], [2.07, 7.28, 23.23], [-2.16, 2.96, 25.22], [-4.13, 4.46, 25.45], [-0.19, 5.7, 27.0], [1.92, 7.17, 27.16], [-2.44, 8.03, 39.55], [-0.25, 8.68, 39.01], [-2.28, 10.12, 38.53], [-4.51, 9.49, 38.01], [-0.99, 9.2, 36.8], [-3.23, 8.59, 36.25], [-5.29, 10.05, 35.68], [-3.03, 10.64, 35.04], [-2.47, 8.01, 33.99], [-0.22, 8.57, 33.35], [-2.25, 10.06, 32.85], [-4.46, 9.47, 32.14], [-1.05, 9.19, 31.05], [-3.34, 8.39, 30.4], [-5.15, 10.11, 29.91], [-2.84, 10.47, 29.5], [1.71, 5.1, 39.55], [3.9, 5.75, 39.01], [1.87, 7.19, 38.53], [-0.36, 6.56, 38.01], [3.16, 6.27, 36.8], [0.91, 5.66, 36.25], [-1.14, 7.11, 35.68], [1.12, 7.71, 35.04], [1.7, 5.07, 33.95], [3.98, 5.68, 33.31], [1.9, 7.17, 32.84], [-0.33, 6.53, 32.06], [3.0, 6.24, 31.04], [0.83, 5.51, 30.31], [-1.08, 7.18, 29.81], [1.23, 7.67, 29.35], [-4.51, 5.1, 39.55], [-2.32, 5.75, 39.01], [-4.35, 7.19, 38.53], [-6.58, 6.56, 38.01], [-3.06, 6.27, 36.8], [-5.3, 5.66, 36.25], [-7.36, 7.11, 35.68], [-5.1, 7.71, 35.04], [-4.5, 5.09, 33.97], [-2.21, 5.7, 33.35], [-4.29, 7.13, 32.74], [-6.5, 6.47, 32.15], [-2.9, 6.17, 31.03], [-5.13, 5.79, 30.3], [-7.44, 6.91, 30.05], [-5.41, 7.88, 29.25], [-0.36, 2.17, 39.55], [1.83, 2.82, 39.01], [-0.2, 4.25, 38.53], [-2.43, 3.63, 38.01], [1.09, 3.34, 36.8], [-1.16, 2.73, 36.25], [-3.21, 4.18, 35.68], [-0.96, 4.78, 35.04], [-0.35, 2.17, 33.96], [1.92, 2.73, 33.25], [-0.16, 4.2, 32.73], [-2.48, 3.63, 32.23], [1.13, 3.28, 30.93], [-1.13, 2.7, 30.64], [-3.25, 4.06, 29.98], [-1.12, 4.63, 29.26]], "largest_force_eV_per_A": 0.05}, "run_times": ["structure search with the learned potential PET-MAD and D3 (130 atoms): 219 s on 16 vCPUs (AMD EPYC).", "r²SCAN+rVV10 potentials and edges of a bulk crystal in our DFT code (2 atoms): 13 s on 16 vCPUs (Intel Xeon).", "HSE06 band edges of a bulk crystal in our DFT code (2 atoms): 7 s on 16 vCPUs (Intel Xeon).", "r²SCAN+rVV10 relaxation of a slab in our DFT code, 3 runs (64 to 130 atoms): 29 to 451 s each on 16 vCPUs (AMD EPYC).", "r²SCAN+rVV10 single point of a slab in our DFT code (130 atoms): 362 s on 60 vCPUs (Intel Xeon).", "r²SCAN+rVV10 single point of a slab in our DFT code, 2 runs (64 to 66 atoms): 104 to 147 s each on 16 vCPUs (AMD EPYC)."]}